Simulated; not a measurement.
{"title": "Ordered monolayers of R–SH (R = 11-aminoundecyl) on bare Cu(111)", "method": "Plane-wave PAW DFT in VASP 6.6.1, at 0 K with no vibrations. rev-vdW-DF2 relaxed the structures, and r²SCAN+rVV10, optB88-vdW and BEEF-vdW are single points on those. The three vdW-DFs use VASP's recommended PAW datasets at 500 eV, and r²SCAN+rVV10 harder ones at 600 eV. The single points have real-space projectors, a dipole correction and on a metal a finer mesh of k-points than the relaxations. Smearing is Gaussian, of 0.15 eV on a metal and otherwise 0.03, and energies are extrapolated to none. At each density, rigid molecules with extended chains were packed from random starts, the learned potential PET-MAD-S with D3 relaxed and varied the best of those, and DFT relaxed the lowest few. The free molecule is the lowest of up to four conformers, with its chain extended.", "known_errors": "This kind of calculation missed our marks against measured monolayers, each of which was compared at its measured density, or else at the one with the lowest energy per molecule. For 33 layers the change of work function was off by 0.5 to 0.6 eV (69 to 87%, by the functional), mostly too negative, which is about as poor as guessing one value. Only 8 of those were measured from a clean face, and there rev-vdW-DF2 was off by 0.4 eV (56%). The tilts of 22 were off by 23° (109%), mostly too large. The thicknesses of 13 were off by 18%, and the densities of 18 by 19%, both mostly too small. The energies are unchecked. A second, harder search of 55 random layers found a packing over 0.1 eV lower for 3 of them, by up to 0.3 eV (16%). It moved their changes of work function, which depend strongly on the packing, by about 0.14 eV (12%) on average, and by up to 1.6 eV. Finer k-points moved 16 layers' energies by at most 0.02 eV (0.3% on average). The layer is a perfect crystal with at most three molecules in its cell, on a flat face. So small a cell can space the heads unevenly, which overstates a layer's crowding. A real layer has disordered chains, domains and pinholes, and may rebuild the face, as thiolates do on Cu, Ag and Au by binding adatoms. The search started from the stated form of the head, with acidic protons free to move, so another form may be lower. No barrier to forming the layer, or to its falling apart, was calculated. The energies leave out the entropy that a gas loses on binding, and any solvent, so they don't by themselves say which density forms. ", "face": {"name": "bare Cu(111)", "made": "The slab was cut from the bulk crystal, with 4 atomic layers. The lowest 2 are held at the bulk's places. It keeps the lattice constants of r²SCAN+rVV10, and was relaxed again in each layer's own cell."}, "molecule": {"formula": "C₁₁H₂₅NS", "smiles": "SCCCCCCCCCCCN", "R": "11-aminoundecyl"}, "equation": "R–SH → RS* + ½ H₂", "notation": "* marks what is on the face, and a negative energy is downhill from the clean face and the gas. A tilt is from the face's normal, and the thickness runs from the clean face's highest atom to each molecule's highest, both other than H, and is averaged over the cell's molecules. The change of work function is that of the vacuum level over the face, against that under the slab.", "layers": [{"molecules_per_nm²": 5.21, "area_per_molecule_Å²": 19.2, "molecules_in_the_cell": 2, "k_points": "5×10", "energy_of_the_equation_per_molecule_eV": {"rev-vdW-DF2": -2.06, "r²SCAN+rVV10": -2.34, "optB88-vdW": -2.45, "BEEF-vdW": -1.29}, "energy_per_area_in_rev-vdW-DF2_eV_per_nm²": -10.7, "change_of_work_function_eV": {"rev-vdW-DF2": -1.02, "r²SCAN+rVV10": -1.08, "BEEF-vdW": -0.85}, "work_function_of_the_clean_slab_eV": {"rev-vdW-DF2": 5.07, "r²SCAN+rVV10": 4.95, "optB88-vdW": 5.09, "BEEF-vdW": 4.99}, "tilt_of_each_tail_degrees": [33, 33], "thickness_Å": 14.8, "gauche_bonds_within_the_cell's_tails": 0, "each_molecule's_bonds_to_the_face_Å": ["S–Cu 2.29, S–Cu 2.38, S–Cu 2.39", "S–Cu 2.28, S–Cu 2.29, S–Cu 2.78"], "packings_relaxed_with_the_potential": 80, "DFT's_other_packings_above_it_eV_per_molecule": [0.02, 0.04]}, {"molecules_per_nm²": 4.55, "area_per_molecule_Å²": 22.0, "molecules_in_the_cell": 1, "k_points": "8×9", "energy_of_the_equation_per_molecule_eV": {"rev-vdW-DF2": -2.08, "r²SCAN+rVV10": -2.3, "optB88-vdW": -2.47, "BEEF-vdW": -1.48}, "energy_per_area_in_rev-vdW-DF2_eV_per_nm²": -9.5, "change_of_work_function_eV": {"rev-vdW-DF2": -1.47, "r²SCAN+rVV10": -1.51, "BEEF-vdW": -1.28}, "work_function_of_the_clean_slab_eV": {"rev-vdW-DF2": 5.06, "r²SCAN+rVV10": 4.94, "optB88-vdW": 5.06, "BEEF-vdW": 4.98}, "tilt_of_each_tail_degrees": [39], "thickness_Å": 14.1, "gauche_bonds_within_the_cell's_tails": 0, "each_molecule's_bonds_to_the_face_Å": ["S–Cu 2.29, S–Cu 2.29"], "packings_relaxed_with_the_potential": 57, "DFT's_other_packings_above_it_eV_per_molecule": [0.02, 0.04]}, {"molecules_per_nm²": 3.64, "area_per_molecule_Å²": 27.4, "molecules_in_the_cell": 1, "k_points": "7×10", "energy_of_the_equation_per_molecule_eV": {"rev-vdW-DF2": -2.09, "r²SCAN+rVV10": -2.39, "optB88-vdW": -2.46, "BEEF-vdW": -1.35}, "energy_per_area_in_rev-vdW-DF2_eV_per_nm²": -7.6, "change_of_work_function_eV": {"rev-vdW-DF2": -0.35, "r²SCAN+rVV10": -0.39, "BEEF-vdW": -0.21}, "work_function_of_the_clean_slab_eV": {"rev-vdW-DF2": 5.07, "r²SCAN+rVV10": 4.95, "optB88-vdW": 5.08, "BEEF-vdW": 4.99}, "tilt_of_each_tail_degrees": [53], "thickness_Å": 11.1, "gauche_bonds_within_the_cell's_tails": 0, "each_molecule's_bonds_to_the_face_Å": ["S–Cu 2.27, S–Cu 2.29"], "packings_relaxed_with_the_potential": 58, "DFT's_other_packings_above_it_eV_per_molecule": [0.0, 0.03]}], "between_the_densities": {"molecules_per_nm²_with_the_lowest_energy_per_molecule": {"rev-vdW-DF2": 3.64, "r²SCAN+rVV10": 3.64, "optB88-vdW": 4.55, "BEEF-vdW": 4.55}, "one_density_is_within_0.05_eV_of_the_lowest_in_every_method": false, "energy_of_each_added_molecule_eV": {"from 3.64 to 4.55 per nm²": {"rev-vdW-DF2": -2.0, "r²SCAN+rVV10": -1.9, "optB88-vdW": -2.5, "BEEF-vdW": -2.0}, "from 4.55 to 5.21 per nm²": {"rev-vdW-DF2": -2.0, "r²SCAN+rVV10": -2.6, "optB88-vdW": -2.3, "BEEF-vdW": 0.1}}, "note": "An added molecule's energy is a small difference between two layers, which magnifies their errors several times."}, "structure_of_one_layer": {"molecules_per_nm²": 4.55, "cell_Å": [[-2.518, 4.36, 0.0], [-3.776, -2.18, 0.0], [0.0, 0.0, 42.0]], "atoms_Å": ["Cu -2.52 1.45 1.00 held", "Cu -1.26 0.73 3.06 held", "Cu 0.03 0.03 5.14", "Cu -5.01 1.47 7.15", "Cu -1.26 -0.73 1.00 held", "Cu -2.52 2.91 3.06 held", "Cu -1.24 2.16 5.17", "Cu -3.73 -0.73 7.31", "Cu -3.78 -0.73 1.00 held", "Cu -2.52 -1.45 3.06 held", "Cu -3.74 2.18 5.13", "Cu -2.46 1.48 7.31", "Cu -5.04 1.45 1.00 held", "Cu -3.78 0.73 3.06 held", "Cu -2.51 0.01 5.14", "Cu -1.21 -0.73 7.14", "S -3.13 0.38 9.21", "C -1.79 -0.59 10.05", "C -1.32 0.03 11.36", "C -0.31 -0.90 12.04", "C 0.22 -0.37 13.37", "C 1.21 -1.34 14.03", "C 1.75 -0.86 15.37", "C 2.73 -1.84 16.01", "C 3.27 -1.37 17.36", "C 4.25 -2.36 18.00", "C 4.77 -1.91 19.37", "C 5.76 -2.89 19.97", "N 6.28 -2.38 21.26", "H -0.92 -0.69 9.37", "H -2.19 -1.60 10.22", "H -0.87 1.02 11.16", "H -2.19 0.20 12.03", "H -0.78 -1.89 12.20", "H 0.54 -1.08 11.35", "H 0.71 0.61 13.22", "H -0.62 -0.18 14.06", "H 0.71 -2.32 14.17", "H 2.05 -1.53 13.33", "H 0.91 -0.67 16.07", "H 2.25 0.12 15.24", "H 3.58 -2.02 15.32", "H 2.23 -2.82 16.14", "H 3.77 -0.39 17.24", "H 2.43 -1.20 18.06", "H 5.10 -2.52 17.32", "H 3.75 -3.34 18.11", "H 3.92 -1.78 20.06", "H 5.26 -0.92 19.28", "H 6.63 -3.01 19.29", "H 5.28 -3.88 20.06", "H 5.51 -2.35 21.94", "H 6.97 -3.03 21.64"]}, "run_times": ["rev-vdW-DF2 relaxation of a molecule in VASP, with the learned potential PET-MAD-S choosing the steps, 3 runs (38 atoms): 354 to 620 s each on 32 vCPUs (AMD EPYC, Intel Xeon).", "single points of a molecule in VASP, in rev-vdW-DF2, optB88-vdW, BEEF-vdW (38 atoms): 423 s on 32 vCPUs (AMD EPYC).", "single points of a molecule in VASP, in r²SCAN+rVV10 (38 atoms): 360 s on 32 vCPUs (AMD EPYC).", "rev-vdW-DF2 relaxation of a molecule in VASP, with the learned potential PET-MAD-S choosing the steps (2 atoms): 160 s on 8 vCPUs (AMD EPYC).", "single points of a molecule in VASP, in rev-vdW-DF2, optB88-vdW, BEEF-vdW (2 atoms): 206 s on 8 vCPUs (AMD EPYC).", "single points of a molecule in VASP, in r²SCAN+rVV10 (2 atoms): 183 s on 8 vCPUs (AMD EPYC).", "search over packings with the learned potential PET-MAD-S and D3 (102 atoms): 513 s on 32 vCPUs (AMD EPYC).", "rev-vdW-DF2 relaxation in VASP, with the learned potential PET-MAD-S choosing the steps, 9 runs (53 to 102 atoms): 683 to 3,154 s each on 32 vCPUs (AMD EPYC, Intel Xeon).", "rev-vdW-DF2 relaxation in VASP, with the learned potential PET-MAD-S choosing the steps, 7 runs (16 to 28 atoms): 631 to 1,316 s each on 16 vCPUs (AMD EPYC, Intel Xeon).", "single points in VASP, in rev-vdW-DF2, optB88-vdW, BEEF-vdW, 4 runs (53 to 102 atoms): 1,390 to 3,105 s each on 32 vCPUs (AMD EPYC, Intel Xeon).", "single points in VASP, in r²SCAN+rVV10, 6 runs (16 to 102 atoms): 890 to 3,714 s each on 32 vCPUs (AMD EPYC).", "single points in VASP, in rev-vdW-DF2, with spin, 3 runs (53 to 102 atoms): 501 to 1,208 s each on 32 vCPUs (AMD EPYC, Intel Xeon).", "single points in VASP, in rev-vdW-DF2, optB88-vdW, BEEF-vdW, 4 runs (16 to 28 atoms): 1,623 to 3,507 s each on 16 vCPUs (AMD EPYC, Intel Xeon).", "search over packings with the learned potential PET-MAD-S and D3, 2 runs (53 to 57 atoms): 154 to 227 s each on 16 vCPUs (AMD EPYC, Intel Xeon)."]}